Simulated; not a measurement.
{"formula": "YCu3Zn2", "space_group": "Cmmm", "property": "Bader charges", "method": {"name": "r²SCAN, with Bader's analysis of the density", "program": "our DFT code", "known_error": "In our tests on over 100 crystals, our DFT code's and VASP's mean charges of an element differed by 0.01 e in the median, and by about 0.3 e at most, in perchlorates, where our DFT code's match a calculation with all the electrons."}, "notes": ["Sites are numbered by element in the order of the structure's list, and are given only where an element's atoms differ by 0.05 e or more.", "A Bader charge is not an oxidation state: in a salt it's usually smaller, and in an alloy it also counts how the atoms share the space.", "Our own script averages the atoms' charges, and gives any maximum of the density on a bond between two like atoms of a non-metal or metalloid to those atoms.", "Electrons between the atoms, as in an electride, count as an atom's unless the density has a maximum there."], "values": {"mean_charges_e": {"Y": 1.69, "Cu": -0.44, "Zn": -0.19}, "charges_of_unlike_sites_e": {"Cu1": -0.4, "Cu2": -0.46}, "mean_basin_volumes_Å3": {"Y": 15.7, "Cu": 15.0, "Zn": 15.5}}, "structure": {"cell": {"a": 5.092, "b": 8.726, "c": 4.125}, "sites": [["Y", "2a", 0, 0, 0], ["Cu", "2c", 0.5, 0, 0.5], ["Cu", "4i", 0, 0.3369, 0], ["Zn", "4f", 0.25, 0.25, 0.5]], "relaxed_in": "r²SCAN", "starting_structure": "a guess, made by putting other elements into another crystal's structure, and relaxing or resizing it with learned potentials"}, "ground_state": {"method": "r²SCAN", "program": "our DFT code", "energy_above_hull_meV_per_atom": 0, "magnetic_order": "none"}, "run_times": {"this_property": ["Our DFT code, r²SCAN single point with Bader charges (6 atoms, 1,000 k-points): 38 s on 4 vCPUs (AMD EPYC)."]}}